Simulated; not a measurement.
{"material": "Pnma TiSi(210) on Pmc2₁ AlGaN₂(010) [wurtzite (10-10)]", "family": "metals on semiconductors and insulators", "design": {"substrate": "AlGaN2", "film": "TiSi", "fit": 1}, "method": "One abrupt interface between two stoichiometric slabs in vacuum, at 0 K, with the film strained to the substrate. Indices are on the axes of each space group's standard setting. Each crystal was relaxed beforehand in r²SCAN+rVV10 in VASP. The learned potential PET-MAD ranked its faces and endings, and with D3 chose the arrangement, and but for magnetic metals and some other magnets set the film's thinning and inner displacements and each slab's far face, which DFT holds as they are. r²SCAN+rVV10 in our DFT code (PAW, 480 eV, dipole correction) relaxed up to 6 Å on each side of the interface, and the same atoms of each slab alone, for up to three pairs of endings. The values are those of the pair with the highest work of separation less the cost of its two cuts, which is the potential's less what the bare slabs gain in DFT. Band edges are those of the unstrained bulk crystals in HSE06, plus any spin–orbit shift from r²SCAN in VASP, lined up by the atoms' potentials in each slab's middle, and followed to the interface along any field there.", "check_against_measurements": {"summary": "The barriers were compared with published measurements on 249 pairs, whatever face was measured and with a pair's two barriers related by its measured gap, and were 0.45 eV off for electrons and 0.53 for holes (root mean square), with the largest misses on wide gaps. Their differences between two substrates under one metal beat predicting none, though for electrons only narrowly without the gaps of over 5 eV, but those between two metals on one substrate didn't: they were 0.44 eV off against 0.38, though 70% of those measured at 0.2 eV or more had the right sign. The works were compared with those of 62 pairs, mostly from liquid drops on ceramics or glass and then raised by 28% (the median by which the solid metals' calculated surface energies exceed their liquids' measured surface tensions), and were 0.76 J/m² too high on average, most of all on nitrides, SiC and diamond, and their differences were worse than predicting none (1.04 against 0.54 J/m²). The dipole is unchecked. Where two metals' barriers were calculated to differ by 0.65 eV or more, the measured difference was typically a third of that, so a ranking of metals is the calculation's, and may not hold in real contacts. The 25 electron barriers that were calculated at 0.6 eV or less, with 1.5 eV or more for holes, were 0.5 eV too low on average. About a fifth of the library was added after this comparison: most of its magnets, ordered alloys and semimetals, every crystal of over 24 atoms, and those with Pr, Nd or a noble gas. Eleven electron barriers with those metals, seven of them Cr's, were then 0.77 eV off, or 0.43 without Cr on BN, which was 2.2 eV too low. Three more were stopped unfinished.", "properties": {"electron barrier": {"bar": "missed, with an error in a change of substrate of 0.63 eV, against a bar of 0.40 and 1.31 for predicting no change", "least_change_taken_as_resolved": "0.65 eV"}, "hole barrier": {"bar": "missed, with an error in a change of substrate of 0.80 eV, against a bar of 0.40 and 1.71 for predicting no change", "least_change_taken_as_resolved": "0.8 eV"}}, "failed": {"a barrier's change between two metals on one substrate": "an error of 0.44 eV, against a bar of 0.40 and 0.38 for predicting no change", "work of separation": "an error in a change of 1.04 J/m², against a bar of 0.45 and 0.54 for predicting no change"}}, "known_limit": "Against measurements of liquid metals on crystals with a gap, this method's works of separation did worse than predicting no change. They are those of ideal, clean faces, and can be many times the measured ones, above all on diamond, SiC and nitrides.", "warnings": ["Under this face, AlGaN₂'s ordered cell has planes with unlike shares of Ga and Al, where a random alloy's are alike. So its bare levels and the values belong to this ordering and ending, and needn't be the alloy's.", "AlGaN₂ is a small ordered cell, which stands for a crystal whose mixed atoms are usually disordered. Its gap and band edges may differ from a random one's by a few tenths of an eV.", "Nothing tests how far the two crystals would react in time, or whether this interface could be grown. Other faces, endings or oxygen contents can give very different values."], "substrate": {"formula": "AlGaN2", "space_group": "Pmc2_1", "lattice_lengths_A": [3.141, 5.435, 5.088], "face": "(010)", "cells_in_the_ending": 1, "outer_planes_before_relaxing": "GaN, AlN at 0.9 Å, AlN at 2.7 Å", "on_the_relaxed_bare_face": "each element's outermost atom lies at a depth of 0.0 Å for N, 0.2 Å for Ga and 0.8 Å for Al", "hse06_gap_eV": 4.39, "r2scan_rvv10_gap_without_spin_orbit_coupling_eV": 3.55, "spin_orbit_coupling_included": true, "bare_ionisation_energy_eV": 6.84, "bare_electron_affinity_eV": 2.45}, "film": {"formula": "TiSi", "space_group": "Pnma", "lattice_lengths_A": [6.5, 3.627, 4.988], "face": "(210)", "cells_in_the_ending": 1, "outer_planes_before_relaxing": "Ti₂Si₂, Ti₂Si₂ at 0.7 Å, Ti₂Si₂ at 2.5 Å", "on_the_relaxed_bare_face": "each element's outermost atom lies at a depth of 0.0 Å for Si and 0.5 Å for Ti", "note": "The lattice lengths are the unstrained crystal's, and the bare levels the strained film's.", "bare_work_function_eV": 4.52}, "fit": "1 cell of TiSi(210) on 3 of AlGaN₂(010), with [001] along [001], in 47.9 Å² and 136 atoms; the film is strained by +2.0% and −3.2% in the plane and +0.1% along its normal", "values": {"electron_barrier_eV": 1.97, "hole_barrier_eV": 2.42, "work_of_separation_J_per_m2": 2.11, "shortest_distance_across_A": 1.83, "interface_dipole_eV": 0.1}, "standard_errors": {}, "definitions": {"electron_barrier_eV": "The substrate's conduction edge less the Fermi level.", "hole_barrier_eV": "The Fermi level less the substrate's valence edge.", "work_of_separation_J_per_m2": "The energy to part the interface into two relaxed slabs, with the film still strained.", "shortest_distance_across_A": "The shortest distance between an atom of the substrate and one of the film.", "interface_dipole_eV": "How far joining raises the film's levels against the substrate's, from where a common vacuum level puts them."}, "search": ["the learned potential PET-MAD, with D3's dispersion, relaxed 32 placings, and has a work of separation of 2.46 J/m² for this one", "AlGaN₂ ends, before relaxing and in one cell of its face, in GaN, AlN at 0.9 Å, AlN at 2.7 Å", "TiSi ends, before relaxing and in one cell of its face, in Ti₂Si₂, Ti₂Si₂ at 0.7 Å, Ti₂Si₂ at 2.5 Å", "AlGaN₂'s indices are on its ordered cell's axes, and its (010) is the (10-10) face of its parent wurtzite"], "other_endings": [], "bonding": "shortest distance across 1.83 Å (Si–N, the film's atom first); contacts within 1.17 times their covalent radii and 0.7 Å of both atoms' shortest: Si–N 2.1 per nm² at 1.83 Å, Ti–N 4.2 per nm² at 2.01–2.58 Å, Si–Ga 4.2 per nm² at 2.59–2.60 Å, Ti–Ga 8.3 per nm² at 2.75–3.05 Å", "structure": {"cell_A": [[0.0, 5.088, 0.0], [-9.424, 0.0, 0.0], [0.0, 0.0, 46.08]], "symbols": "Ga N Al N N Al N Ga Ga N Al N N Al N Ga Ga N Al N N Al N Ga Ga N Al N N Al N Ga Ga N Al N N Al N Ga Ga N Al N N Al N Ga Ga N Al N N Al N Ga Ga N Al N N Al N Ga Ga N Al N N Al N Ga Ga N Al N N Al N Ga Ga N Al N N Al N Ga Ga N Al N N Al N Ga Si Si Ti Ti Ti Ti Si Si Si Si Ti Ti Ti Ti Si Si Si Si Ti Ti Ti Ti Si Si Si Si Ti Ti Ti Ti Si Si Si Si Ti Ti Ti Ti Si Si", "substrate_atoms": 96, "positions_from_the_learned_potential_A": [[-6.28, 0.17, 7.1], [-6.28, 1.96, 6.89], [-4.71, 2.53, 7.65], [-4.71, 4.42, 7.76], [-4.71, 1.89, 9.49], [-4.71, 0.01, 9.57], [-6.28, 4.5, 10.4], [-6.28, 2.53, 10.42], [-6.28, 0.0, 12.26], [-6.28, 1.96, 12.29], [-4.71, 2.54, 13.16], [-4.71, 4.43, 13.2], [-4.71, 1.89, 14.92], [-4.71, 0.0, 14.96], [-6.28, 4.51, 15.83], [-6.28, 2.55, 15.86], [-6.28, 0.0, 17.69], [-6.28, 1.96, 17.72], [-4.71, 2.54, 18.59], [-4.71, 4.43, 18.63], [-4.71, 1.89, 20.36], [-4.71, 0.0, 20.4], [-6.28, 4.51, 21.27], [-6.28, 2.55, 21.3], [-6.28, 5.08, 23.12], [-6.28, 1.96, 23.17], [-4.71, 2.53, 24.03], [-4.71, 4.42, 24.08], [-4.71, 1.85, 25.83], [-4.74, 5.04, 25.84], [-6.28, 4.45, 26.76], [-6.3, 2.53, 26.69], [-3.14, 0.17, 7.1], [-3.14, 1.96, 6.89], [-1.57, 2.53, 7.65], [-1.57, 4.42, 7.76], [-1.57, 1.89, 9.49], [-1.57, 0.01, 9.57], [-3.14, 4.5, 10.4], [-3.14, 2.53, 10.42], [-3.14, 0.0, 12.26], [-3.14, 1.96, 12.29], [-1.57, 2.54, 13.16], [-1.57, 4.43, 13.2], [-1.57, 1.89, 14.92], [-1.57, 0.0, 14.96], [-3.14, 4.51, 15.83], [-3.14, 2.55, 15.86], [-3.14, 0.0, 17.69], [-3.14, 1.96, 17.72], [-1.57, 2.54, 18.59], [-1.57, 4.43, 18.63], [-1.57, 1.89, 20.36], [-1.57, 0.0, 20.4], [-3.14, 4.51, 21.27], [-3.14, 2.55, 21.3], [-3.15, 0.0, 23.11], [-3.15, 1.96, 23.16], [-1.57, 2.57, 23.99], [-1.56, 4.45, 24.02], [-1.57, 1.92, 25.76], [-1.55, 0.04, 25.74], [-3.09, 4.52, 26.64], [-3.14, 2.5, 26.8], [-0.0, 0.17, 7.1], [-9.42, 1.96, 6.89], [-7.85, 2.53, 7.65], [-7.85, 4.42, 7.76], [-7.85, 1.89, 9.49], [-7.85, 0.01, 9.57], [-0.0, 4.5, 10.4], [-0.0, 2.53, 10.42], [0.0, 0.0, 12.26], [0.0, 1.96, 12.29], [-7.85, 2.54, 13.16], [-7.85, 4.43, 13.2], [-7.85, 1.89, 14.92], [-7.85, 0.0, 14.96], [0.0, 4.51, 15.83], [0.0, 2.55, 15.86], [0.0, 0.0, 17.69], [0.0, 1.96, 17.72], [-7.85, 2.54, 18.59], [-7.85, 4.43, 18.63], [-7.85, 1.89, 20.36], [-7.85, 0.0, 20.4], [0.0, 4.51, 21.27], [0.0, 2.55, 21.3], [-9.41, 0.01, 23.11], [-0.0, 1.97, 23.15], [-7.86, 2.56, 24.01], [-7.85, 4.45, 24.08], [-7.89, 1.9, 25.78], [-7.83, 5.09, 25.86], [-0.02, 4.55, 26.67], [-0.03, 2.58, 26.7], [-5.13, 3.56, 39.19], [-0.42, 2.51, 39.19], [-2.86, 2.38, 38.72], [-7.57, 3.7, 38.72], [-5.6, 1.13, 38.33], [-0.89, 4.95, 38.33], [-3.4, 4.98, 38.49], [-8.11, 1.1, 38.48], [-2.54, 3.64, 36.6], [-7.25, 2.43, 36.6], [-0.32, 2.42, 36.5], [-5.03, 3.65, 36.5], [-3.08, 1.14, 36.01], [-7.79, 4.93, 36.01], [-0.85, 5.07, 35.82], [-5.56, 1.0, 35.82], [-9.4, 3.58, 34.21], [-4.68, 2.49, 34.21], [-7.18, 2.4, 34.05], [-2.46, 3.66, 34.05], [-0.5, 1.13, 33.58], [-5.21, 4.95, 33.58], [-7.71, 5.03, 33.45], [-2.99, 1.03, 33.44], [-6.84, 3.6, 31.77], [-2.11, 2.49, 31.81], [-4.6, 2.41, 31.66], [-9.32, 3.68, 31.64], [-7.37, 1.16, 31.22], [-2.65, 4.94, 31.16], [-5.14, 5.04, 31.05], [-0.44, 1.03, 30.99], [-4.24, 3.61, 29.39], [-8.98, 2.52, 29.3], [-2.08, 2.28, 29.33], [-6.7, 3.81, 29.14], [-4.78, 1.17, 28.88], [-0.07, 4.92, 28.64], [-2.6, 4.94, 28.33], [-7.25, 1.16, 28.68]], "relaxed_positions_A": [[-6.28, 0.17, 7.1], [-6.28, 1.96, 6.89], [-4.71, 2.53, 7.65], [-4.71, 4.42, 7.76], [-4.71, 1.89, 9.49], [-4.71, 0.01, 9.57], [-6.28, 4.5, 10.4], [-6.28, 2.53, 10.42], [-6.28, 0.0, 12.26], [-6.28, 1.96, 12.29], [-4.71, 2.54, 13.16], [-4.71, 4.43, 13.2], [-4.71, 1.89, 14.92], [-4.71, 0.0, 14.96], [-6.28, 4.51, 15.83], [-6.28, 2.55, 15.86], [-6.28, 0.0, 17.69], [-6.28, 1.96, 17.72], [-4.71, 2.54, 18.59], [-4.71, 4.43, 18.63], [-4.71, 1.89, 20.36], [-4.71, 0.0, 20.4], [-6.28, 4.51, 21.27], [-6.28, 2.55, 21.3], [-6.28, 5.08, 23.14], [-6.28, 1.96, 23.16], [-4.71, 2.53, 24.05], [-4.71, 4.42, 24.07], [-4.71, 1.83, 25.83], [-4.73, 5.02, 25.86], [-6.28, 4.41, 26.71], [-6.31, 2.51, 26.71], [-3.14, 0.17, 7.1], [-3.14, 1.96, 6.89], [-1.57, 2.53, 7.65], [-1.57, 4.42, 7.76], [-1.57, 1.89, 9.49], [-1.57, 0.01, 9.57], [-3.14, 4.5, 10.4], [-3.14, 2.53, 10.42], [-3.14, 0.0, 12.26], [-3.14, 1.96, 12.29], [-1.57, 2.54, 13.16], [-1.57, 4.43, 13.2], [-1.57, 1.89, 14.92], [-1.57, 0.0, 14.96], [-3.14, 4.51, 15.83], [-3.14, 2.55, 15.86], [-3.14, 0.0, 17.69], [-3.14, 1.96, 17.72], [-1.57, 2.54, 18.59], [-1.57, 4.43, 18.63], [-1.57, 1.89, 20.36], [-1.57, 0.0, 20.4], [-3.14, 4.51, 21.27], [-3.14, 2.55, 21.3], [-3.15, 0.0, 23.12], [-3.15, 1.96, 23.15], [-1.58, 2.56, 24.0], [-1.56, 4.44, 24.01], [-1.59, 1.9, 25.75], [-1.54, 0.02, 25.75], [-3.08, 4.49, 26.64], [-3.14, 2.47, 26.82], [-0.0, 0.17, 7.1], [-9.42, 1.96, 6.89], [-7.85, 2.53, 7.65], [-7.85, 4.42, 7.76], [-7.85, 1.89, 9.49], [-7.85, 0.01, 9.57], [-0.0, 4.5, 10.4], [-0.0, 2.53, 10.42], [0.0, 0.0, 12.26], [0.0, 1.96, 12.29], [-7.85, 2.54, 13.16], [-7.85, 4.43, 13.2], [-7.85, 1.89, 14.92], [-7.85, 0.0, 14.96], [0.0, 4.51, 15.83], [0.0, 2.55, 15.86], [0.0, 0.0, 17.69], [0.0, 1.96, 17.72], [-7.85, 2.54, 18.59], [-7.85, 4.43, 18.63], [-7.85, 1.89, 20.36], [-7.85, 0.0, 20.4], [0.0, 4.51, 21.27], [0.0, 2.55, 21.3], [-9.41, 0.01, 23.12], [-0.0, 1.97, 23.14], [-7.86, 2.55, 24.03], [-7.85, 4.44, 24.07], [-7.91, 1.89, 25.79], [-7.83, 5.07, 25.87], [-0.02, 4.54, 26.67], [-0.07, 2.57, 26.75], [-5.17, 3.57, 39.24], [-0.46, 2.52, 39.24], [-2.9, 2.39, 38.77], [-7.62, 3.71, 38.77], [-5.64, 1.14, 38.38], [-0.93, 4.96, 38.38], [-3.44, 4.99, 38.54], [-8.15, 1.11, 38.54], [-2.58, 3.65, 36.65], [-7.29, 2.44, 36.65], [-0.36, 2.43, 36.55], [-5.07, 3.66, 36.55], [-3.12, 1.16, 36.06], [-7.83, 4.94, 36.06], [-0.89, 5.08, 35.87], [-5.6, 1.01, 35.87], [-9.44, 3.59, 34.26], [-4.72, 2.51, 34.26], [-7.22, 2.41, 34.1], [-2.5, 3.68, 34.1], [-0.54, 1.14, 33.64], [-5.26, 4.96, 33.63], [-7.75, 5.04, 33.49], [-3.03, 1.03, 33.48], [-6.84, 3.62, 31.82], [-2.11, 2.49, 31.86], [-4.62, 2.41, 31.7], [-9.33, 3.69, 31.66], [-7.35, 1.19, 31.27], [-2.63, 4.94, 31.2], [-5.13, 5.04, 31.1], [-0.42, 1.04, 31.02], [-4.23, 3.64, 29.4], [-8.96, 2.51, 29.29], [-2.08, 2.29, 29.36], [-6.7, 3.81, 29.18], [-4.74, 1.21, 28.98], [-0.05, 4.92, 28.65], [-2.59, 4.95, 28.34], [-7.2, 1.14, 28.72]], "largest_force_eV_per_A": 0.049}, "run_times": ["structure search with the learned potential PET-MAD and D3 (136 atoms): 238 s on 16 vCPUs (AMD EPYC).", "r²SCAN+rVV10 potentials and edges of a bulk crystal in our DFT code (8 atoms): 5 s on 16 vCPUs (AMD EPYC).", "HSE06 band edges of a bulk crystal in our DFT code (8 atoms): 7 s on 16 vCPUs (AMD EPYC).", "r²SCAN+rVV10 relaxation of a slab in our DFT code, 3 runs (40 to 136 atoms): 62 to 298 s each on 16 vCPUs (AMD EPYC).", "r²SCAN+rVV10 single point of a slab in our DFT code, 3 runs (40 to 136 atoms): 24 to 296 s each on 16 vCPUs (AMD EPYC, Intel Xeon)."]}